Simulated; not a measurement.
{"series": "Wet etching by HF₂⁻, with 2 further water molecules: SiF₃ bound to N", "what_changes": "the group that leaves", "about": "These values are gathered from the members' own records, and the series may have further members that aren't given here. A pair of members is compared in the methods that have both. The methods disagree on it if two put it in opposite orders, each by more than any stated margin, and it's otherwise too close to tell if one is within that margin. Signs are counted likewise. A percentage is null where the mean size is within the margin. Agreement between methods doesn't show that they're right.", "quantities": [{"quantity": "the free-energy barrier at 25 °C, in kJ/mol, as the largest rise from the separate reactants, their complex or an intermediate", "methods_and_checks": ["Each cluster is a free molecule, whose name gives the bond that breaks after a dash, or as atoms 1 and 2 of its SMILES, and one step's rate isn't a film's etch rate. The functionals' values are def2-TZVPD single points by PySCF 2.15.1, in SMD water unless another continuum is named, on B3LYP-D4's structures, which a learned potential proposed, and with B3LYP-D4's vibrations. Any CCSD(T) is Psi4 1.11's DLPNO, with MP2's correction to the basis limit and ωB97M-V's solvation. The separate reactants are the cluster alone, and the etchant with its waters, each at 1 mol/L but for water, which is pure. Every method's barrier is along the path whose top is the lowest found by ωB97M-V, though it may start from a minimum beside that path, and every method's highest free energy is on that same path, which needn't be the lowest by the other methods. These calculations missed their check against measurements. ωB97M-V's barriers are 13 kJ/mol (17%) off on average for molecules in water, and order 49 of 53 clearly different pairs rightly, but its differences are about as far off as the measured ones are large. Against films' etch rates it's 27 kJ/mol (30%) off for Si, Ge and their compounds, and 44 (54%) too low for metals' oxides. It orders only 24 of 35 clear pairs of films rightly, and wrongly makes nitride faster than silica in dilute HF, and Ge slower than Si in H₂O₂."], "members": [{"member": "SiF₃–NHSiH₃", "note": "Associative. Its record lists a doubt.", "PBE0-D3(BJ)": 34.1, "r²SCAN-D4": 31.3, "LC-ωPBE-D3(BJ)": 37.0, "CCSD(T)": 36.0, "ωB97M-V in C-PCM": 31.7}, {"member": "SiF₃–N(SiH₃)₂", "note": "Associative.", "ωB97M-V": 37.3, "PBE0-D3(BJ)": 44.5, "LC-ωPBE-D3(BJ)": 38.4, "CCSD(T)": 51.3, "ωB97M-V in C-PCM": 53.8}]}, {"quantity": "the path's highest free energy above the separate reactants at 25 °C, in kJ/mol", "methods_and_checks": ["Each cluster is a free molecule, whose name gives the bond that breaks after a dash, or as atoms 1 and 2 of its SMILES, and one step's rate isn't a film's etch rate. The functionals' values are def2-TZVPD single points by PySCF 2.15.1, in SMD water unless another continuum is named, on B3LYP-D4's structures, which a learned potential proposed, and with B3LYP-D4's vibrations. Any CCSD(T) is Psi4 1.11's DLPNO, with MP2's correction to the basis limit and ωB97M-V's solvation. The separate reactants are the cluster alone, and the etchant with its waters, each at 1 mol/L but for water, which is pure. Every method's barrier is along the path whose top is the lowest found by ωB97M-V, though it may start from a minimum beside that path, and every method's highest free energy is on that same path, which needn't be the lowest by the other methods. These calculations missed their check against measurements. ωB97M-V's barriers are 13 kJ/mol (17%) off on average for molecules in water, and order 49 of 53 clearly different pairs rightly, but its differences are about as far off as the measured ones are large. Against films' etch rates it's 27 kJ/mol (30%) off for Si, Ge and their compounds, and 44 (54%) too low for metals' oxides. It orders only 24 of 35 clear pairs of films rightly, and wrongly makes nitride faster than silica in dilute HF, and Ge slower than Si in H₂O₂."], "members": [{"member": "SiF₃–NHSiH₃", "ωB97M-V": 29.7, "PBE0-D3(BJ)": 34.1, "r²SCAN-D4": 23.0, "LC-ωPBE-D3(BJ)": 37.0, "CCSD(T)": 36.0, "ωB97M-V in C-PCM": 31.7}, {"member": "SiF₃–N(SiH₃)₂", "ωB97M-V": 29.9, "PBE0-D3(BJ)": 39.2, "r²SCAN-D4": 27.3, "LC-ωPBE-D3(BJ)": 38.1, "CCSD(T)": 42.9, "ωB97M-V in C-PCM": 38.6}], "agreement": {"margin": 4.0, "all methods": {"on_each_member's_sign": {"agree": 2, "disagree": 0}, "on_each_pair's_order": {"agree": 0, "disagree": 0, "too_close_to_tell": 1}}, "PBE0-D3(BJ) against ωB97M-V": {"on_each_member's_sign": {"agree": 2, "disagree": 0}, "on_each_pair's_order": {"agree": 0, "disagree": 0, "too_close_to_tell": 1}, "mean_difference": 6.85, "mean_absolute_difference_as_percent_of_the_mean_size": 23.0, "mean_absolute_difference_in_changes_between_members_as_percent_of_their_mean_size": null}, "r²SCAN-D4 against ωB97M-V": {"on_each_member's_sign": {"agree": 2, "disagree": 0}, "on_each_pair's_order": {"agree": 0, "disagree": 0, "too_close_to_tell": 1}, "mean_difference": -4.65, "mean_absolute_difference_as_percent_of_the_mean_size": 15.6, "mean_absolute_difference_in_changes_between_members_as_percent_of_their_mean_size": null}, "LC-ωPBE-D3(BJ) against ωB97M-V": {"on_each_member's_sign": {"agree": 2, "disagree": 0}, "on_each_pair's_order": {"agree": 0, "disagree": 0, "too_close_to_tell": 1}, "mean_difference": 7.75, "mean_absolute_difference_as_percent_of_the_mean_size": 26.0, "mean_absolute_difference_in_changes_between_members_as_percent_of_their_mean_size": null}, "CCSD(T) against ωB97M-V": {"on_each_member's_sign": {"agree": 2, "disagree": 0}, "on_each_pair's_order": {"agree": 0, "disagree": 0, "too_close_to_tell": 1}, "mean_difference": 9.65, "mean_absolute_difference_as_percent_of_the_mean_size": 32.4, "mean_absolute_difference_in_changes_between_members_as_percent_of_their_mean_size": null}, "ωB97M-V in C-PCM against ωB97M-V": {"on_each_member's_sign": {"agree": 2, "disagree": 0}, "on_each_pair's_order": {"agree": 0, "disagree": 0, "too_close_to_tell": 1}, "mean_difference": 5.35, "mean_absolute_difference_as_percent_of_the_mean_size": 18.0, "mean_absolute_difference_in_changes_between_members_as_percent_of_their_mean_size": null}}}]}